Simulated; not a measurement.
{"series": "The 180° wall on (010), with the tetragonal pattern kept and the polar layers in register, moving so that each oxygen stays within its own tetrahedron of cations, with La in place of a cation, with a charge of −1, at (0, 0, 0) of the non-polar parent's cell, in a supercell of 216 sites", "what_changes": "the crystal", "about": "These values are gathered from the members' own records, and the series may have further members that aren't given here. A pair of members is compared in the methods that have both. The methods disagree on it if two put it in opposite orders, each by more than any stated margin, and it's otherwise too close to tell if one is within that margin. Signs are counted likewise. A percentage is null where the mean size is within the margin. Agreement between methods doesn't show that they're right.", "quantities": [{"quantity": "the defect's binding energy to the wall, in eV", "methods_and_checks": ["Plane-wave PAW DFT at 0 K in the DFT code. The structures are r²SCAN+rVV10's, and the other methods are single points on those, scaled to their own lattices. No measured binding energy was found. In cells of 1.5 to 2.25 times the area, those of 54 cases in wurtzites changed on average by 7% of their mean size (one more took another form), three in PbTiO₃ by 27% and nine in HfO₂ by 23%."], "members": [{"member": "HfO₂", "r²SCAN+rVV10": 0.273, "r²SCAN": 0.244, "PBEsol": 0.246, "LDA": 0.29, "HSE06": 0.216}, {"member": "Hf₀.₅Zr₀.₅O₂ (ordered, in planes that alternate along c)", "note": "At 1 of its places the flat wall was no minimum, and all or part of it moved with no barrier.", "r²SCAN+rVV10": 0.184, "r²SCAN": 0.177, "PBEsol": 0.187, "LDA": 0.256, "HSE06": 0.185}], "agreement": {"margin": 0.02, "all methods": {"on_each_member's_sign": {"agree": 2, "disagree": 0}, "on_each_pair's_order": {"agree": 1, "disagree": 0}}, "r²SCAN against r²SCAN+rVV10": {"on_each_member's_sign": {"agree": 2, "disagree": 0}, "on_each_pair's_order": {"agree": 1, "disagree": 0}, "mean_difference": -0.018, "mean_absolute_difference_as_percent_of_the_mean_size": 7.9, "mean_absolute_difference_in_changes_between_members_as_percent_of_their_mean_size": 24.7}, "PBEsol against r²SCAN+rVV10": {"on_each_member's_sign": {"agree": 2, "disagree": 0}, "on_each_pair's_order": {"agree": 1, "disagree": 0}, "mean_difference": -0.012, "mean_absolute_difference_as_percent_of_the_mean_size": 6.6, "mean_absolute_difference_in_changes_between_members_as_percent_of_their_mean_size": 33.7}, "LDA against r²SCAN+rVV10": {"on_each_member's_sign": {"agree": 2, "disagree": 0}, "on_each_pair's_order": {"agree": 1, "disagree": 0}, "mean_difference": 0.0445, "mean_absolute_difference_as_percent_of_the_mean_size": 19.5, "mean_absolute_difference_in_changes_between_members_as_percent_of_their_mean_size": 61.8}, "HSE06 against r²SCAN+rVV10": {"on_each_member's_sign": {"agree": 2, "disagree": 0}, "on_each_pair's_order": {"agree": 1, "disagree": 0}, "mean_difference": -0.028, "mean_absolute_difference_as_percent_of_the_mean_size": 12.7, "mean_absolute_difference_in_changes_between_members_as_percent_of_their_mean_size": 65.2}}}, {"quantity": "the highest climb to pass the defect, in the harder direction, less the clean wall's barrier, in eV", "methods_and_checks": ["Plane-wave PAW DFT at 0 K in the DFT code. The structures are r²SCAN+rVV10's, and the other methods are single points on those, scaled to their own lattices. These barriers are for a periodic cell, and none has been checked against a measurement. In AlN eight defects' effects on one changed by 100% of their mean size, on average, in a cell of twice the area."], "members": [{"member": "HfO₂", "note": "The LDA's value may leave out a well halfway through the step.", "r²SCAN+rVV10": 0.447, "r²SCAN": 0.369, "PBEsol": 0.415, "LDA": 0.528, "HSE06": 0.333}, {"member": "Hf₀.₅Zr₀.₅O₂ (ordered, in planes that alternate along c)", "note": "At 1 of its places the flat wall was no minimum, and all or part of it moved with no barrier. Band 2 has a well on its way. Between its images the highest climbs, upwards and downwards, are 0.03 and 0.45 eV in r²SCAN+rVV10, while the other values count only its top and its ends. The LDA's value may leave out a well halfway through the step.", "r²SCAN+rVV10": 0.391, "r²SCAN": 0.342, "PBEsol": 0.388, "LDA": 0.519, "HSE06": 0.338}], "agreement": {"margin": 0.02, "all methods": {"on_each_member's_sign": {"agree": 2, "disagree": 0}, "on_each_pair's_order": {"agree": 0, "disagree": 0, "too_close_to_tell": 1}}, "r²SCAN against r²SCAN+rVV10": {"on_each_member's_sign": {"agree": 2, "disagree": 0}, "on_each_pair's_order": {"agree": 1, "disagree": 0}, "mean_difference": -0.0635, "mean_absolute_difference_as_percent_of_the_mean_size": 15.2, "mean_absolute_difference_in_changes_between_members_as_percent_of_their_mean_size": 51.8}, "PBEsol against r²SCAN+rVV10": {"on_each_member's_sign": {"agree": 2, "disagree": 0}, "on_each_pair's_order": {"agree": 1, "disagree": 0}, "mean_difference": -0.0175, "mean_absolute_difference_as_percent_of_the_mean_size": 4.2, "mean_absolute_difference_in_changes_between_members_as_percent_of_their_mean_size": 51.8}, "LDA against r²SCAN+rVV10": {"on_each_member's_sign": {"agree": 2, "disagree": 0}, "on_each_pair's_order": {"agree": 0, "disagree": 0, "too_close_to_tell": 1}, "mean_difference": 0.105, "mean_absolute_difference_as_percent_of_the_mean_size": 24.9, "mean_absolute_difference_in_changes_between_members_as_percent_of_their_mean_size": 83.9}, "HSE06 against r²SCAN+rVV10": {"on_each_member's_sign": {"agree": 2, "disagree": 0}, "on_each_pair's_order": {"agree": 0, "disagree": 0, "too_close_to_tell": 1}, "mean_difference": -0.0835, "mean_absolute_difference_as_percent_of_the_mean_size": 19.9, "mean_absolute_difference_in_changes_between_members_as_percent_of_their_mean_size": 108.9}}}]}